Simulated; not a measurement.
{"formula": "Ra(H2S)(SH)2", "space_group": "Pmc2_1", "property": "effective masses", "method": {"name": "r²SCAN+rVV10 without spin–orbit coupling or phonons, as the bare bands' conductivity masses, averaged over each edge's carriers at 300 K", "program": "The DFT code and BoltzTraP2 26.3.1"}, "notes": ["The layers lie in the ac plane.", "A carrier's mass is the harmonic mean over directions.", "The distance to the next band is the least at one k-point, among the states within 0.1 eV of the edge.", "Spin–orbit coupling on its heavy atoms can change the masses markedly.", "The remaining notes are on the crystal's structure and ground state.", "Nearly all the compounds of Ra from which the hull is built are copies of like elements' compounds, so a missing competing phase is likelier than usual.", "The gap in r²SCAN+rVV10 is typically 20 to 30% too narrow, by our tests."], "caution": "Some of these results are doubtful; see the notes after them.", "structure": {"cell": {"a": 4.685, "b": 8.232, "c": 8.234}, "sites": [["Ra", "2a", 0, 0.1479, 0], ["H", "2b", 0.5, 0.182, 0.3544], ["H", "2b", 0.5, 0.4709, 0.8356], ["H", "4c", 0.2118, 0.3669, 0.5645], ["S", "2a", 0, 0.2568, 0.6032], ["S", "2b", 0.5, 0.04, 0.273], ["S", "2b", 0.5, 0.4295, 0.9938]], "relaxed_in": "r²SCAN+rVV10", "starting_structure": "a guess, made by putting other elements into another crystal's structure, with its cell estimated from like compounds, by learned potentials and a fit to DFT's volumes"}, "values": {"electron_mass_mₑ": 0.55, "electron_masses_by_direction_mₑ": {"along c": 0.44, "along a": 0.5, "along b": 0.82}, "electron_mass_within_layers_mₑ": 0.47, "electron_density_of_states_mass_mₑ": 0.53, "effective_density_of_conduction_states_at_300_K_per_cm3": 9.6e+18, "conduction_bottom_at": "Γ", "distance_to_the_next_conduction_band_eV": 0.22, "hole_mass_mₑ": 3.8, "hole_masses_by_direction_mₑ": {"along a": 2.4, "along b": 3.9, "along c": 8.4}, "hole_mass_within_layers_mₑ": 3.8, "hole_density_of_states_mass_mₑ": 3.8, "effective_density_of_valence_states_at_300_K_per_cm3": 1.8e+20, "valence_top_at": "Γ", "distance_to_the_next_valence_band_eV": 0.0}, "ground_state": {"method": "r²SCAN+rVV10", "program": "dft", "energy_above_hull_meV_per_atom": 0, "magnetic_order": "none"}, "notes_on_the_results": {"notes": ["The remaining notes are on the crystal's structure and ground state.", "Started from a learned potential's guess instead, DFT relaxes the crystal into another form, with space group Pmc2_1 and 19.07 Å³ per atom, which is 4 meV per atom lower."], "on_the_method": {"known_error": "We have no test on bands as narrow as its holes', whose masses depend strongly on the functional, and whose real carriers often hop as small polarons, while in our tests the electrons' masses of 12 semiconductors were 8% off HSE06's."}}, "run_times": {"this_property": ["r²SCAN+rVV10 single point with band energies, 6 runs (16 atoms, 45 k-points): from 18 s (bands at 39 k-points) to 66 s (bands at 208 k-points) on 16 vCPUs (Intel Xeon), summing to 4.7 min.", "BoltzTraP2, band interpolation and Boltzmann transport (16 atoms, 8 bands, 517 irreducible k-points): 15 s on 4 vCPUs (AMD EPYC).", "Together these used 76 vCPU-minutes."]}}